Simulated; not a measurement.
{"title": "Diffusion of He through Co, as an interstitial", "series": ["He in elemental metals, between the sites", "Light impurities in Co, between the sites"], "method": "Plane-wave PAW DFT in VASP 6.6.1, in a neutral periodic cell of the ideal crystal, of fixed size, with no spin–orbit coupling. The crystal is treated as wholly ferromagnetic, even above its Curie point, and RPBE leads since r²SCAN overstates such metals' magnetism. No other magnetic order was tried. The learned potentials PET-MAD-S 1.6 and PET-OMAD-S 1.0 proposed structures and shaped the optimiser's steps, and give none of the values. RPBE relaxed them with quicker settings: a coarse 3×3×2 k-mesh, a smearing of 0.2 eV, a cutoff of 400 eV, and softer PAW datasets, some with fewer semicore shells. Those also gave the guest's force constants, by central differences with the host held still. Its final energies are single points at 500 eV, with the recommended or harder datasets, on a 6×6×5 mesh in the coarse mesh's density (Harris's energy), extrapolated from a smearing of 0.1 eV to none. For those each structure was given any symmetry that it had within 0.1 Å, and stretched to those datasets' lattice, which was relaxed at 800 eV. r²SCAN and PBEsol gave single points at those structures on the coarse mesh, stretched to each one's own lattice, and take RPBE's correction for the mesh and its force constants. Each relaxed its own gases and elements.", "search": "Between them the potentials found 13 forms and tried 77 paths. RPBE's runs on those that could matter numbered 15 for single points, 5 for relaxations and 8 for searches for saddles. Each new saddle that converged was followed down to its ends. Twenty random cases were searched again, harder and from another seed but with the same potentials. They gave no path that was over 0.02 eV (1%) lower. The guest may push out a host atom that stays near, but the crystal has no other defect. In a real film, grain boundaries are often much faster than the lattice.", "definitions": "A migration barrier is the highest saddle of the lowest path found on which the guest can travel without end in those directions, over its lowest form. Directions are on the conventional cell's three axes. The diffusivity is a lone interstitial's, from harmonic transition-state theory for each hop found, summed over the crystal's network of them. It counts only the guest's own vibrations, and leaves out the host's, tunnelling, recrossing, expansion, melting and changes of phase. The theory fails where a barrier is under a few kT, and an error of 0.1 eV is 0.75 decades at 400 °C. The activation energy and D₀ are those of the tangent to ln D against 1/kT. The permeability is the interstitials' steady flux times a film's thickness, with 1 bar of each named gas on one side and no guest on the other. It assumes a dilute solution, surfaces in equilibrium with the gases, and that no compound of the guest forms, so under a reactive gas it's only a coefficient, to be scaled down to the guest's real activity. A relaxation volume is the defect's swelling of the crystal at a fixed shape: the rise in the cell's pressure times its volume, over the bulk modulus for an even scaling of the perfect crystal. A free crystal's can differ much where the crystal is anisotropic or its atoms shift under pressure, and a small one even in sign. The strain energy is roughly what the even swelling would release, and hasn't been taken off.", "known_errors": "We found no sound measurement for this sort of guest and host, so these values are unchecked. In tests, a still finer mesh moved barriers by up to 0.04 eV (3%) in eight cases, harder datasets at 600 eV by up to 0.01 eV (1%) in six, and a self-consistent density by as much in five. The fine mesh's own correction can be 0.2 eV (about 10%), so the path that the coarse one chose may not be quite the lowest. The cell's size wasn't tested. Relaxation volumes come from the coarse mesh, and were up to 12% off for five interstitials, and probably about 20% for copper's vacancy, though one doubtful test gave 50%. A hop that seemed to lie well under the highest had only one single point, which can miss its top.", "doubts": ["Some of these results are doubtful; see the notes after them."], "host": {"name": "Co", "structure": "hexagonal close-packed", "space_group": "P6_3/mmc (194)", "RPBE lattice constants, Å": [2.516, 2.516, 4.067], "RPBE bulk modulus, under a uniform stretch with no relaxation, GPa": 189, "supercell": "96 sites, about 10 Å or more from their images", "moment, μB per atom": {"RPBE": 1.67, "r²SCAN": 1.8, "PBEsol": 1.56}}, "traps": "In RPBE, a vacancy binds this guest by 2.50 eV. With vacancies in equilibrium, RPBE has only about 10^-5 of the guests as interstitials at 400 °C. So a measured diffusivity would be that much lower, unless the guest moves faster with vacancies, which wasn't calculated. Such traps lower the effective diffusivity, but not the steady permeation by interstitials.", "values": {"migration barrier along [0 0 1], eV": {"static": {"RPBE": 0.06, "r²SCAN": 0.11, "PBEsol": 0.06}, "with zero-point energies": {"RPBE": 0.01, "r²SCAN": 0.06, "PBEsol": 0.01}}, "migration barrier in all three dimensions, eV": {"static": {"RPBE": 0.15, "r²SCAN": 0.18, "PBEsol": 0.18}, "with zero-point energies": {"RPBE": 0.13, "r²SCAN": 0.16, "PBEsol": 0.16}}, "agreement": "RPBE, r²SCAN and PBEsol put the lowest static barrier from 0.06 to 0.11 eV, a spread of 83% of RPBE's value.", "diffusivity in the fastest direction": {"direction, in RPBE at 400 °C": "along [0 0 1]", "log₁₀ D, with D in m²/s": {"100 °C": {"RPBE": -7.4, "r²SCAN": -8.1, "PBEsol": -7.2}, "400 °C": {"RPBE": -7.3, "r²SCAN": -7.7, "PBEsol": -7.1}, "800 °C": {"RPBE": -7.2, "r²SCAN": -7.5, "PBEsol": -7.1}}, "activation energy at 400 °C, eV": {"RPBE": 0.02, "r²SCAN": 0.07, "PBEsol": 0.01}, "log₁₀ D₀ at 400 °C, with D₀ in m²/s": {"RPBE": -7.1, "r²SCAN": -7.2, "PBEsol": -7.0}}, "diffusivity in the slowest direction": {"direction, in RPBE at 400 °C": "within the (0 0 1) plane", "log₁₀ D, with D in m²/s": {"100 °C": {"RPBE": -8.5, "r²SCAN": -9.2, "PBEsol": -8.9}, "400 °C": {"RPBE": -7.7, "r²SCAN": -8.1, "PBEsol": -7.9}, "800 °C": {"RPBE": -7.4, "r²SCAN": -7.6, "PBEsol": -7.4}}, "activation energy at 400 °C, eV": {"RPBE": 0.13, "r²SCAN": 0.17, "PBEsol": 0.17}, "log₁₀ D₀ at 400 °C, with D₀ in m²/s": {"RPBE": -6.8, "r²SCAN": -6.8, "PBEsol": -6.6}}, "log₁₀ of the permeability in the fastest direction, in atoms m⁻¹ s⁻¹": {"under He": {"100 °C": {"RPBE": -48.6, "r²SCAN": -47.7, "PBEsol": -47.3}, "400 °C": {"RPBE": -19.7, "r²SCAN": -19.2, "PBEsol": -19.0}, "800 °C": {"RPBE": -6.3, "r²SCAN": -6.0, "PBEsol": -5.8}}}}, "the lowest form, in RPBE": {"form": "The guest lies 1.5 Å from the nearest site, which is one of Co.", "guest's nearest atoms' distances, Å": {"Co": [1.73, 1.73, 1.73]}, "guest's Bader charge, e": -0.13, "guest's Bader volume, Å³": 3.4, "guest's moment, μB": 0.02, "change in the cell's moment, μB": -0.3, "quanta of the guest's vibrations, meV": [45, 67, 67], "relaxation volume, Å³": 8.0, "strain energy of the fixed cell, eV": 0.04, "atoms around the guest (x y z from it, Å)": "Co 0.00 -1.67 0.47; Co 1.45 0.84 0.47; Co -1.45 0.84 0.47; Co 1.30 -0.75 -1.71; Co -1.30 -0.75 -1.71; Co 0.00 1.50 -1.71; Co 1.26 -0.73 2.43; Co -1.26 -0.73 2.43; Co 0.00 1.46 2.43; Co 2.52 -1.46 0.39; Co -2.52 -1.46 0.39; Co 0.00 2.91 0.39; Co 2.52 1.46 -1.66; Co -2.52 1.46 -1.66; Co 0.00 -2.91 -1.66"}, "the highest saddle for travel along [0 0 1], in RPBE": {"on a hop in which": "the guest moves 1.25 Å", "form": "The guest lies 1.77 Å from the nearest site, which is one of Co.", "guest's nearest atoms' distances, Å": {"Co": [1.94, 1.94, 1.94, 1.94, 1.94, 1.94]}, "guest's Bader charge, e": -0.15, "guest's Bader volume, Å³": 3.5, "guest's moment, μB": 0.02, "change in the cell's moment, μB": -0.2, "quanta of the guest's vibrations across the path, meV": [39, 39], "relaxation volume, Å³": 7.8, "strain energy of the fixed cell, eV": 0.03, "atoms around the guest (x y z from it, Å)": "Co 1.37 -0.79 -1.12; Co -1.37 -0.79 -1.12; Co 0.00 1.59 -1.12; Co 0.00 -1.59 1.12; Co 1.37 0.79 1.12; Co -1.37 0.79 1.12; Co 2.52 1.45 -1.02; Co -2.52 1.45 -1.02; Co 0.00 -2.91 -1.02; Co 2.52 -1.45 1.02; Co -2.52 -1.45 1.02; Co 0.00 2.91 1.02; Co 1.26 -0.73 3.06; Co -1.26 -0.73 3.06; Co 0.00 1.46 3.06; Co 0.00 -1.46 -3.06; Co 1.26 0.73 -3.06; Co -1.26 0.73 -3.06"}, "the highest saddle for travel in all three dimensions, in RPBE": {"on a hop in which": "the guest moves 1.47 Å", "form": "The guest lies 1.46 Å from the nearest site, which is one of Co.", "guest's nearest atoms' distances, Å": {"Co": [1.72, 1.72, 1.74]}, "guest's Bader charge, e": -0.14, "guest's Bader volume, Å³": 3.5, "guest's moment, μB": 0.02, "change in the cell's moment, μB": -0.3, "quanta of the guest's vibrations across the path, meV": [68, 69], "relaxation volume, Å³": 8.6, "strain energy of the fixed cell, eV": 0.04, "atoms around the guest (x y z from it, Å)": "Co -1.48 0.09 -0.88; Co 1.48 0.09 -0.88; Co 0.00 -0.75 1.57; Co 0.00 -2.19 -0.77; Co 0.00 2.28 -0.76; Co -1.29 1.54 1.33; Co 1.29 1.54 1.33; Co 0.00 -0.67 -2.77; Co -2.52 -0.67 1.30; Co 2.52 -0.67 1.30; Co 1.26 -2.86 1.29; Co -1.26 -2.86 1.29; Co -2.52 -2.13 -0.74; Co 2.52 -2.13 -0.74; Co -1.26 1.53 -2.80; Co 1.26 1.53 -2.80; Co -2.53 2.27 -0.73; Co 2.53 2.27 -0.73"}, "path": {"about": "These hops can be repeated without end, with any steps between forms that differ by under 0.35 Å, which are taken to have no barrier and aren't listed. Energies here are RPBE's with the quicker settings, which can be 0.1 eV or more off, over form A, which is the lowest. A form with no energy wasn't fully relaxed in DFT, and its shape may be a learned potential's.", "forms": {"A": {"energy, eV": 0.0, "form": "The guest lies 1.5 Å from the nearest site, which is one of Co.", "guest's nearest atoms' distances, Å": {"Co": [1.73, 1.73, 1.73]}}}, "hops": [{"from": "A", "to": "A", "in which": "the guest moves 0.78 Å", "top, eV": 0.02}, {"from": "A", "to": "A", "in which": "the guest moves 1.25 Å", "top, eV": 0.07}]}, "notes_on_the_results": {"doubts": ["With zero-point energies the barrier is under 2 kT at 400 °C, so the diffusivities are only rough."]}, "run_times": ["a perfect crystal, relaxed in r²SCAN in VASP, 2 runs (2 atoms): 189 to 415 s each on 32 vCPUs (AMD EPYC).", "a perfect crystal, relaxed in PBEsol in VASP, 2 runs (2 atoms): 140 to 154 s each on 32 vCPUs (AMD EPYC).", "a perfect crystal, relaxed in RPBE in VASP, 3 runs (2 atoms): 172 to 282 s each on 32 vCPUs (AMD EPYC).", "a reference gas, relaxed in r²SCAN in VASP, with its vibrations (1 atoms): 48 s on 16 vCPUs (AMD EPYC).", "a reference gas, relaxed in PBEsol in VASP, with its vibrations (1 atoms): 33 s on 16 vCPUs (AMD EPYC).", "a reference gas, relaxed in RPBE in VASP, with its vibrations (1 atoms): 43 s on 16 vCPUs (AMD EPYC).", "single points in RPBE in VASP, with Bader charges by critic2, and RPBE's levels on the fine mesh, 6 runs (96 to 97 atoms): 3,966 to 6,447 s each on 32 vCPUs (AMD EPYC, Intel Xeon).", "a r²SCAN single point in VASP, on the coarse mesh, 6 runs (96 to 97 atoms): 3,938 to 7,286 s each on 16 vCPUs (AMD EPYC, Intel Xeon).", "a PBEsol single point in VASP, on the coarse mesh, 6 runs (96 to 97 atoms): 2,421 to 3,757 s each on 16 vCPUs (AMD EPYC, Intel Xeon).", "a search for forms and paths with the learned potential PET-MAD-S 1.6, which only proposes structures (97 atoms): 559 s on 8 vCPUs (AMD EPYC).", "a search for forms and paths with the learned potential PET-OMAD-S 1.0, which only proposes structures (97 atoms): 535 s on 8 vCPUs (AMD EPYC).", "the choice of the next runs, with any further paths from the learned potential PET-MAD-S 1.6, 11 runs: 2 to 238 s each on 4 vCPUs (AMD EPYC, Intel Xeon).", "a RPBE single point in VASP, to screen a proposed structure, 15 runs (97 atoms): 2,051 to 3,309 s each on 16 vCPUs (AMD EPYC, Intel Xeon).", "a RPBE relaxation in VASP, with the guest's force constants, 5 runs (97 atoms): 7,354 to 16,350 s each on 32 vCPUs (AMD EPYC).", "a RPBE search for a saddle in VASP, with the guest's force constants and a descent to its ends, 6 runs (97 atoms): 5,040 to 24,456 s each on 32 vCPUs (AMD EPYC, Intel Xeon).", "a RPBE search for a saddle in VASP, from an elastic band, with the guest's force constants and a descent to its ends, 2 runs (97 atoms): 13,355 to 18,372 s each on 32 vCPUs (AMD EPYC)."]}